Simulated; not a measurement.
{"property": "segregation of a dopant, solute or vacancy to a planar fault", "host": "SiC", "host_structure": "4H", "fault": "double Shockley stacking fault (6,2) on (0 0 0 1)", "guest": "N on a site of Si, at a charge of +1", "series": ["Guests on sites of Si at the double Shockley stacking fault (6,2) on (0 0 0 1) in 4H-SiC"], "definition": "A segregation energy is that of the cell with the guest at a site, less that with it at the reference, 14.2 Å from the fault's middle. A negative one means that the fault binds the guest. The fault's numbers are Zhdanov's, counted towards the Si face. The cell has a uniform background of opposite charge, and no free carriers. The record is for this charge alone, which needn't be the stable one. The fault is polar: in r²SCAN an electron's potential energy steps by −0.258 eV across it, as the height rises towards the cation face. So a positive guest lies 0.258 eV higher anywhere above the fault, until free carriers screen the step. Its energies are shifted to count from the crystal on the other side, with the repeated cell's own field taken out. Every method takes r²SCAN's step, so they agree more than they otherwise would. The perfect crystal has two unlike sites, and the reference is the lower, which is cubic. Far from the fault the hexagonal one lies 0.065 eV higher in r²SCAN, and that much of such a site's energy isn't the fault's doing.", "method": "r²SCAN in VASP 6.6.1, with plane waves and PAW, in a fixed periodic cell of 288 sites, in which the faults lie 30 Å apart and the guest 10.7 Å from its images. The learned potential PET-MAD, which knows no charge, relaxed 24 starts, with the guest or its neighbours pushed off each site. r²SCAN relaxed every atom, from each ideal site, shaken and without symmetry. It took the PAW files C, Si and N, and our own optimiser moved the atoms. Any Bader charges are critic2's, on VASP's grid, and any moments are within the PAW spheres. The plane waves had a cutoff of 500 eV, with Gaussian smearing of 0.01 eV, and energies are taken to zero width. The k-mesh was 2×2×1, shifted off Γ. Each final structure was run with and without spin, unless it had closed shells and a gap of over 0.4 eV, and the lower state kept. HSE06 and PBEsol repeated the main sites as single points on r²SCAN's structures, at 500 and 500 eV. The structures were scaled by 1.001 for PBEsol, which brings the pure host to that functional's own volume. HSE06 began from r²SCAN's spin, at the one k-point (¼, ¼, ¼) and with a coarser grid for the orbitals, and its energies add r²SCAN's change from those to its own mesh and grid. There is no spin–orbit coupling, and no vibration or temperature. Neighbours are listed out to 2.30 Å, or to 1.22 times the nearest one's distance if that is more. The clean fault's and the perfect crystal's values are from smaller cells, with their own meshes and cutoffs. VASP's warning BRMIX is harmless where it comes from starting a charged cell with neutral atoms' densities.", "known_errors": "No segregation energy has been checked against a measurement. Wider or longer cells moved ten guests' energies by 0.003 eV (3%) on average, and at most by 0.019. A search with about three times the starts, and harder shakes, changed one of 32 cases drawn at random by over 0.01 eV: an interstitial H, by 0.08. None of those guests had a lone pair. Any checks and tests that are quoted were made in another program, our DFT code, on like cells. On 33 cases in semiconductors, the two programs' segregation energies differed on average by 0.005 eV (2%) in r²SCAN and 0.004 (2%) in HSE06, and at most by 0.04 of 1.5 eV.", "segregation_energy_on_the_site_nearest_the_fault's_middle_eV": {"r2SCAN": 0.109, "HSE06": 0.113, "PBEsol": 0.115}, "agreement": "The methods agree on the sign. They span 0.006, or 5% of their mean size.", "lowest_site_near_the_fault": {"height_ang": -3.46, "segregation_energy_eV": {"r2SCAN": 0.051, "HSE06": 0.054, "PBEsol": 0.06}}, "sites": [{"height_ang": -0.95, "segregation_energy_eV": {"r2SCAN": 0.109, "HSE06": 0.113, "PBEsol": 0.115}, "r2SCAN": {"without_the_guest": {"stacking": "cubic", "neighbours_ang": "3 C at 1.883, 1 C at 1.888"}, "neighbours_ang": "1 C at 1.681, 3 C at 1.688", "move_off_the_site_ang": 0.0, "bader_charge_e": -0.6, "gap_on_a_mesh_that_misses_the_band_edges_eV": 1.86}}, {"height_ang": 1.57, "segregation_energy_eV": {"r2SCAN": 0.175, "HSE06": 0.182, "PBEsol": 0.181}, "r2SCAN": {"without_the_guest": {"stacking": "cubic", "neighbours_ang": "3 C at 1.883, 1 C at 1.888"}, "neighbours_ang": "1 C at 1.681, 3 C at 1.689", "move_off_the_site_ang": 0.0, "bader_charge_e": -0.6, "gap_on_a_mesh_that_misses_the_band_edges_eV": 1.81}}, {"height_ang": -3.46, "segregation_energy_eV": {"r2SCAN": 0.051, "HSE06": 0.054, "PBEsol": 0.06}, "r2SCAN": {"without_the_guest": {"stacking": "cubic", "neighbours_ang": "3 C at 1.883, 1 C at 1.888"}, "neighbours_ang": "1 C at 1.682, 3 C at 1.688", "move_off_the_site_ang": 0.0, "bader_charge_e": -0.6, "gap_on_a_mesh_that_misses_the_band_edges_eV": 1.91}}, {"height_ang": 4.08, "segregation_energy_eV": {"r2SCAN": 0.253}, "r2SCAN": {"without_the_guest": {"stacking": "cubic", "neighbours_ang": "4 C at 1.884"}, "neighbours_ang": "1 C at 1.681, 3 C at 1.688", "move_off_the_site_ang": 0.0, "bader_charge_e": -0.6, "gap_on_a_mesh_that_misses_the_band_edges_eV": 1.78}}, {"height_ang": -13.53, "segregation_energy_eV": {"r2SCAN": 0.065}, "r2SCAN": {"without_the_guest": {"stacking": "hexagonal", "neighbours_ang": "3 C at 1.885, 1 C at 1.892"}, "neighbours_ang": "3 C at 1.682, 1 C at 1.716", "move_off_the_site_ang": 0.01, "bader_charge_e": -0.6, "gap_on_a_mesh_that_misses_the_band_edges_eV": 1.94}}, {"height_ang": 14.15, "role": "the reference", "stands_at_eV": 0.258, "r2SCAN": {"without_the_guest": {"stacking": "cubic", "neighbours_ang": "4 C at 1.883"}, "neighbours_ang": "4 C at 1.680", "move_off_the_site_ang": 0.0, "bader_charge_e": -0.6, "gap_on_a_mesh_that_misses_the_band_edges_eV": 1.85}}], "clean_fault_r2SCAN": {"energy_mJ_per_m2": -1.0, "expansion_along_the_normal_ang": -0.014, "volume_for_each_site_ang3": 10.31}, "perfect_crystal_r2SCAN": {"space_group": "P6_3mc (186)", "unstrained_cell_to_which_the_indices_refer": {"a_ang": 3.076, "b_ang": 3.076, "c_ang": 10.071, "alpha": 90.0, "beta": 90.0, "gamma": 120.0}, "bulk_modulus_at_fixed_shape_and_sites_GPa": 228, "unstrained_gap_on_its_own_denser_mesh_eV": 2.61}, "structures_r2SCAN": {"about": "The atoms are those nearest the guest, in Å from it, with z along the fault's normal.", "cell_ang": [[9.228, -5.328, 0.0], [0.0, 10.655, 0.0], [-1.538, 0.888, 30.199]], "at_a_height_of_-0.95_ang": ["N 0.000 0.000 0.000", "C 0.000 0.000 1.681", "C -1.378 -0.796 -0.564", "C 0.000 1.591 -0.564", "C 1.379 -0.796 -0.564", "Si 1.543 0.891 2.463", "Si 0.000 -1.782 2.463", "Si -1.543 0.891 2.463", "Si 1.548 2.620 0.017", "Si -1.495 -2.651 0.017", "Si -3.043 0.030 0.017", "Si -1.548 2.620 0.017", "Si 3.044 0.030 0.016", "Si 1.496 -2.651 0.017", "Si -1.497 -0.864 -2.507", "Si 1.497 -0.864 -2.508", "Si 0.000 1.729 -2.507"], "at_the_reference": ["N 0.000 0.000 0.000", "C -1.370 -0.791 -0.562", "C 1.370 -0.791 -0.563", "C 0.000 1.582 -0.562", "C 0.000 0.000 1.682", "Si -1.494 -2.651 0.017", "Si 1.548 2.619 0.017", "Si 3.043 0.032 0.017", "Si 1.494 -2.651 0.017", "Si -3.042 0.032 0.017", "Si -1.549 2.619 0.017", "Si 1.543 0.891 2.468", "Si 0.000 -1.781 2.469", "Si -1.543 0.891 2.469", "Si -1.502 -0.867 -2.512", "Si 1.502 -0.867 -2.512", "Si 0.000 1.734 -2.512", "C 0.000 0.000 -3.175"]}, "run_times": ["r²SCAN relaxation of the perfect crystal, in VASP (8 atoms): 614 s on 16 vCPUs (AMD EPYC).", "r²SCAN relaxation of a fault, with single points of it and of the perfect crystal, in VASP, 2 runs (24 to 40 atoms): 540 to 1,242 s each on 32 vCPUs (AMD EPYC).", "a search of a guest's sites and forms on the learned potential PET-MAD (288 atoms): 170 s on 16 vCPUs (AMD EPYC).", "r²SCAN runs of the wide cell without a guest, in VASP, 2 runs (288 atoms): 997 to 5,371 s each on 32 vCPUs (AMD EPYC, Intel Xeon).", "r²SCAN relaxation and single point of a guest at one site, in VASP, 6 runs (288 atoms): 3,178 to 6,941 s each on 32 vCPUs (AMD EPYC, Intel Xeon).", "HSE06 single points on r²SCAN's structures, in VASP, 4 runs (288 atoms): 2,323 to 2,749 s each on 32 vCPUs (AMD EPYC).", "PBEsol search for the perfect crystal's volume, in VASP (8 atoms): 41 s on 16 vCPUs (AMD EPYC).", "PBEsol single points on r²SCAN's structures, in VASP, 4 runs (288 atoms): 464 to 640 s each on 32 vCPUs (AMD EPYC)."]}